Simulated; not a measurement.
{"property": "local vibrational modes of a defect", "host": "wurtzite GaN", "formula": "GaN", "defect": "B on a site of Ga paired with an interstitial F", "symbol": "B_Ga–F_i", "charge": "0", "space_group_of_the_host": "P6_3mc", "series": ["Local modes of B on a site of Ga paired with another defect, in wurtzite GaN", "Local modes of B_Ga–F_i in wurtzite GaN, by charge", "Local modes of B_Ga–F_i(0) across hosts"], "method": "Every value is calculated by DFT, and not measured, in the plane-wave PAW program VASP 6.6.1, and is in the meta-GGA r²SCAN unless it's under another method's name. The cell has 72 sites, on the lattice of r²SCAN in our DFT code, with one mean-value k-point, a cutoff of 500 eV and the PAW files B_GW, F_GW_new, Ga_d_GW and N_GW_new. Each run began with a rough one in PBEsol. The form and spin that it starts from were the lowest at this charge in HSE06, in a search of many sites, shapes and spins in our DFT code, on an earlier build, in which this charge is stable for some Fermi levels. That leaves out states whose carrier spreads into the host's bands. Such a search misses a lower form in about 4% of cases. r²SCAN relaxed that start, and moved each light atom (F#2 and B#1) by ±0.02 Å along three axes. The other force constants began as the perfect supercell's in r²SCAN, with guessed springs for new bonds. Those that a local mode needs were then calculated, by further moves along it, until at least 95% of it lay along calculated moves. That analysis is by our own code. To compare methods, the screened hybrid HSE06 and the GGAs PBEsol and RPBE were each set to relax the defect in that cell, and to move it there along the highest of those modes, up to three (only the highest of a degenerate set), allowing for a small change in their shape. All keep that one lattice. Each method's own would change its values. There is no dispersion term, spin–orbit coupling, temperature or zero-point expansion of the lattice.", "lab_check": "For modes of heavier atoms, r²SCAN passed a check against 45 measured lines in semiconductors, with none in an oxide. It found no mode for one. Its harmonic values of the rest were 2.0% off on average and 9% at worst, and its changes between defects in one host were 8% off, with the right sign in 269 of the 270 that were over 3%. HSE06 was about 2% off, and PBEsol and RPBE 3 to 4% too low. Over both H and heavier atoms, 45 isotope shifts were 4.6% off. Most of the measured lines were read in abstracts, reviews and tables, and no mode in a gap of the host's bands was among them.", "known_error": "In 95 defects in oxides, nitrides and other crystals with wide gaps, a cell of about twice this size changed local modes by 0.5% on average and 2.6% at most, but for one that relaxed otherwise. A 2×2×2 k-mesh changed those of about 120 defects by 0.2% on average and 3% at most. Harder PAW files at 950 eV changed 115 defects' modes by 0.5% on average and 7% at most. Moving every atom changed three defects' by at most 0.2%. A mode near a band's edge can count as local in one cell and not in another, and one can be missed if it's weakly localised, above all in a gap, or if it lies mostly on a displaced neighbour. Under 1,000 cm⁻¹ HSE06's values, which come from its forces, are now and then rough. ", "definitions": "A local mode here lies outside the perfect crystal's phonon bands (over 1% above their top, or in a gap and 2.5% clear of them), and has at least 30% of its kinetic energy on the light atoms and their neighbours. The defect's other atoms may have modes of their own, which are given apart, and only where they were calculated and lie over 2% above the bands. The point group is that of the atoms within about 3 Å of the defect, to 0.05 Å. Modes that it makes degenerate are given as one, at their mean, since the cell's shape and its k-points can split them, and can lower the point group too. Wavenumbers are harmonic unless they're called anharmonic, and are for each element's commonest isotope. Whether a mode shows in infrared absorption or Raman scattering isn't calculated. A light atom's force constants and own wavenumbers are with every other atom held, along its three principal axes, and aren't lines of a spectrum. Its quartiles are those of the wavenumbers among which its kinetic energy along that axis is shared once all atoms move. Inside the host's bands these are rough, since they rest mostly on the perfect crystal's force constants, and are no sharp lines. A small v is a vacancy.", "structure_in_r²SCAN": {"shape": "One B lies 0.45 Å from a 4-fold site of Ga, with 1 F at 1.38 Å and 3 N at 1.62 to 1.63 Å. One F lies 0.93 Å from a 4-fold site of Ga, with 1 B at 1.38 Å, 4 N at 2.00 to 2.35 Å and 1 Ga at 2.59 Å. Those two atoms are 1.38 Å apart.", "point_group": "C1, but within 0.15 Å of Cs", "atoms_Å": {"B#1": "0.000 0.000 0.000", "F#2": "1.115 0.695 -0.428", "N#3": "0.220 -1.471 -0.651", "N#4": "-1.184 0.898 -0.655", "N#5": "0.201 0.107 1.618", "N#6": "2.768 1.582 -1.128", "Ga#7": "-1.279 -2.581 -0.137"}, "largest_force_left_eV/Å": 0.007}, "electrons_in_r²SCAN": {"net_spin_μB": 1, "moments_in_the_atoms'_spheres_μB": {"F#2": 0.06, "N#6": 0.63}, "least_gap_within_one_spin_at_the_k_point_eV": 2.3, "energies_of_other_net_spins_above_it_unrelaxed_eV": {"3 μB": 3.49}}, "top_of_the_host's_phonon_bands_in_r²SCAN": "742 cm⁻¹, from the force constants of a perfect cell of 156 sites. Those lack the long-range field of the longest longitudinal optical waves, which may lie higher, or in a gap. Without that field a gap among the optical bands can also close, and a mode in it then isn't listed.", "local_modes": [{"r²SCAN_wavenumber_cm⁻¹": 1087, "degeneracy": 1, "lies": "46% above the host's phonon bands", "motion": "It's shared by B#1 and F#2.", "shares_of_its_kinetic_energy": {"B#1": 0.67, "F#2": 0.29}, "moves_for_a_longest_of_1": {"B#1": "-0.81 -0.50 0.31", "F#2": "0.41 0.24 -0.17", "N#3": "0.07 -0.01 -0.05", "N#4": "0.02 0.07 -0.05", "N#5": "0.07 0.04 0.04", "N#6": "-0.07 -0.04 0.04"}, "changes_of_bonds_with_those_moves": {"B#1–F#2": 1.5, "F#2–N#6": -0.6, "F#2–N#5": 0.36, "F#2–N#4": 0.35, "F#2–N#3": 0.35, "B#1–N#3": -0.18, "B#1–N#4": -0.15, "B#1–N#5": -0.13}, "direction_of_B#1's_move": "72° from the c axis", "isotopes_in_r²SCAN": [{"change": "¹⁰B in place of ¹¹B at B#1", "wavenumber_cm⁻¹": 1123, "shift_cm⁻¹": 36.3}], "by_method_cm⁻¹": {"r²SCAN": 1087, "HSE06": 1123, "PBEsol": 1049, "RPBE": 1035}, "methods'_range_as_%_of_their_mean": 8.2}, {"r²SCAN_wavenumber_cm⁻¹": 818, "degeneracy": 1, "lies": "10% above the host's phonon bands", "shares_of_its_kinetic_energy": {"N#4": 0.27, "F#2": 0.22, "N#3": 0.17, "N#5": 0.16, "B#1": 0.08, "N#6": 0.04}, "moves_for_a_longest_of_1": {"B#1": "0.52 0.30 -0.15", "F#2": "0.66 0.35 -0.25", "N#3": "-0.43 -0.67 0.00", "N#4": "-0.99 -0.10 0.02", "N#5": "-0.35 -0.24 0.64", "N#6": "-0.33 -0.17 0.18"}, "changes_of_bonds_with_those_moves": {"B#1–F#2": 0.17, "F#2–N#6": -1.19, "F#2–N#5": 1.33, "F#2–N#4": 1.57, "F#2–N#3": 1.33, "B#1–N#3": 0.69, "B#1–N#4": 0.82, "B#1–N#5": 0.64}, "direction_of_F#2's_move": "72° from the c axis", "isotopes_in_r²SCAN": [{"change": "¹⁰B in place of ¹¹B at B#1", "wavenumber_cm⁻¹": 821, "shift_cm⁻¹": 2.9}], "by_method_cm⁻¹": {"r²SCAN": 818, "HSE06": 823, "PBEsol": 794, "RPBE": 805}, "methods'_range_as_%_of_their_mean": 3.7}, {"r²SCAN_wavenumber_cm⁻¹": 782, "degeneracy": 1, "lies": "5% above the host's phonon bands, but so near them that the longest longitudinal optical waves, which the cell lacks, may reach it", "shares_of_its_kinetic_energy": {"B#1": 0.38, "N#5": 0.28, "N#4": 0.04, "N#3": 0.04}, "moves_for_a_longest_of_1": {"B#1": "-0.50 0.86 0.05", "F#2": "0.04 -0.07 -0.01", "N#3": "0.14 -0.21 0.10", "N#4": "0.14 -0.22 -0.15", "N#5": "0.37 -0.66 0.01", "N#6": "0.05 -0.11 0.00"}, "changes_of_bonds_with_those_moves": {"B#1–N#3": 1.04, "B#1–N#4": -0.98}, "direction_of_B#1's_move": "87° from the c axis", "isotopes_in_r²SCAN": [{"change": "¹⁰B in place of ¹¹B at B#1", "wavenumber_cm⁻¹": 798, "shift_cm⁻¹": 15.9}, {"change": "¹⁵N in place of ¹⁴N at N#5", "wavenumber_cm⁻¹": 775, "shift_cm⁻¹": -6.4}], "by_method_cm⁻¹": {"r²SCAN": 782, "HSE06": 798, "PBEsol": 774, "RPBE": 787}, "methods'_range_as_%_of_their_mean": 3.1}, {"r²SCAN_wavenumber_cm⁻¹": 760, "degeneracy": 1, "lies": "2% above the host's phonon bands, but so near them that the longest longitudinal optical waves, which the cell lacks, may reach it", "shares_of_its_kinetic_energy": {"B#1": 0.38, "N#3": 0.11, "N#4": 0.09, "N#5": 0.03}, "moves_for_a_longest_of_1": {"B#1": "-0.28 -0.13 -0.95", "F#2": "0.04 0.02 0.05", "N#3": "0.16 0.01 0.46", "N#4": "0.09 0.12 0.41", "N#5": "0.01 -0.05 0.24", "N#6": "0.02 -0.01 0.11"}, "changes_of_bonds_with_those_moves": {"F#2–N#5": 0.19, "B#1–N#3": -0.63, "B#1–N#4": -0.69, "B#1–N#5": 1.22}, "direction_of_B#1's_move": "18° from the c axis", "isotopes_in_r²SCAN": [{"change": "¹⁰B in place of ¹¹B at B#1", "wavenumber_cm⁻¹": 776, "shift_cm⁻¹": 15.5}]}, {"r²SCAN_wavenumber_cm⁻¹": 471, "degeneracy": 1, "lies": "in the gap between the host's phonon bands, from 342 to 538 cm⁻¹", "shares_of_its_kinetic_energy": {"N#4": 0.32, "N#3": 0.3, "B#1": 0.18, "N#5": 0.03}, "moves_for_a_longest_of_1": {"B#1": "0.44 -0.71 -0.01", "F#2": "-0.09 0.15 0.00", "N#3": "0.72 -0.62 0.09", "N#4": "0.21 -0.97 -0.11", "N#5": "0.19 -0.25 0.00"}, "changes_of_bonds_with_those_moves": {"F#2–N#4": -0.39, "F#2–N#3": 0.39}, "isotopes_in_r²SCAN": [{"change": "¹⁰B in place of ¹¹B at B#1", "wavenumber_cm⁻¹": 474, "shift_cm⁻¹": 3.6}]}, {"r²SCAN_wavenumber_cm⁻¹": 443, "degeneracy": 1, "lies": "in the gap between the host's phonon bands, from 342 to 538 cm⁻¹", "shares_of_its_kinetic_energy": {"N#5": 0.34, "B#1": 0.17, "N#4": 0.16, "N#3": 0.14}, "moves_for_a_longest_of_1": {"B#1": "0.21 0.12 0.77", "F#2": "-0.12 -0.07 -0.13", "N#3": "0.07 0.03 0.64", "N#4": "0.06 0.06 0.68", "N#5": "0.66 0.39 0.64", "N#6": "-0.16 -0.09 0.06"}, "changes_of_bonds_with_those_moves": {"F#2–N#6": -0.11, "F#2–N#5": 0.26, "F#2–N#4": -0.24, "F#2–N#3": -0.24, "B#1–N#3": 0.12, "B#1–N#4": 0.11}, "isotopes_in_r²SCAN": [{"change": "¹⁰B in place of ¹¹B at B#1", "wavenumber_cm⁻¹": 446, "shift_cm⁻¹": 3.4}, {"change": "¹⁵N in place of ¹⁴N at N#5", "wavenumber_cm⁻¹": 438, "shift_cm⁻¹": -5.5}]}, {"r²SCAN_wavenumber_cm⁻¹": 374, "degeneracy": 1, "lies": "in the gap between the host's phonon bands, from 342 to 538 cm⁻¹", "shares_of_its_kinetic_energy": {"N#6": 0.31, "F#2": 0.23, "B#1": 0.07, "Ga#7": 0.06, "N#5": 0.03}, "moves_for_a_longest_of_1": {"B#1": "0.45 0.28 -0.09", "F#2": "0.61 0.37 -0.18", "N#3": "0.13 0.18 0.03", "N#4": "0.22 0.03 0.04", "N#5": "0.27 0.16 -0.06", "N#6": "0.83 0.47 -0.29", "Ga#7": "-0.12 -0.16 0.05"}, "changes_of_bonds_with_those_moves": {"B#1–F#2": 0.2, "F#2–N#6": 0.26, "F#2–N#5": 0.3, "F#2–N#4": 0.34, "F#2–N#3": 0.34}, "direction_of_F#2's_move": "76° from the c axis", "isotopes_in_r²SCAN": [{"change": "¹⁰B in place of ¹¹B at B#1", "wavenumber_cm⁻¹": 375, "shift_cm⁻¹": 1.2}, {"change": "¹⁵N in place of ¹⁴N at N#6", "wavenumber_cm⁻¹": 370, "shift_cm⁻¹": -4.1}]}], "light_atoms_in_r²SCAN": [{"atom": "F#2", "neighbours_Å": {"B#1": 1.382, "N#6": 2.002, "N#5": 2.317, "N#4": 2.319, "N#3": 2.354}, "principal_axes": [{"axis": "-0.82 -0.47 0.33", "force_constant_eV/Å²": 41.5, "own_wavenumber_cm⁻¹": 771, "quartiles_cm⁻¹": [370, 820, 1090]}, {"axis": "0.34 0.07 0.94", "force_constant_eV/Å²": 4.22, "own_wavenumber_cm⁻¹": 246, "quartiles_cm⁻¹": [110, 140, 220]}, {"axis": "-0.47 0.88 0.11", "force_constant_eV/Å²": 3.29, "own_wavenumber_cm⁻¹": 217, "quartiles_cm⁻¹": [70, 70, 170]}]}, {"atom": "B#1", "neighbours_Å": {"F#2": 1.382, "N#3": 1.623, "N#4": 1.623, "N#5": 1.633}, "principal_axes": [{"axis": "-0.81 -0.50 0.31", "force_constant_eV/Å²": 36.8, "own_wavenumber_cm⁻¹": 954, "quartiles_cm⁻¹": [820, 1090, 1090]}, {"axis": "-0.49 0.86 0.10", "force_constant_eV/Å²": 17.1, "own_wavenumber_cm⁻¹": 650, "quartiles_cm⁻¹": [550, 650, 780]}, {"axis": "0.31 0.07 0.95", "force_constant_eV/Å²": 16.2, "own_wavenumber_cm⁻¹": 632, "quartiles_cm⁻¹": [540, 640, 760]}]}], "bonds_by_method_Å": {"B#1–F#2": {"r²SCAN": 1.382, "HSE06": 1.376, "PBEsol": 1.395, "RPBE": 1.403}}, "host_crystal": {"primitive_cell_Å": ["3.1839 0.0000 0.0000", "-1.5920 2.7574 0.0000", "0.0000 0.0000 5.1846"], "supercell_matrices": {"72 sites": [[-2, 1, 1], [2, -1, 1], [3, 3, 1]]}}, "run_times": ["r²SCAN relaxation, force constants and local modes, in VASP, in the small cell (73 atoms): 21,000 s on 16 vCPUs (AMD EPYC).", "HSE06 relaxation and displacements, in VASP, in the small cell (73 atoms): 8,825 s on 32 vCPUs (AMD EPYC).", "PBEsol relaxation and displacements, in VASP, in the small cell (73 atoms): 807 s on 16 vCPUs (AMD EPYC).", "RPBE relaxation and displacements, in VASP, in the small cell (73 atoms): 1,636 s on 16 vCPUs (AMD EPYC).", "r²SCAN single point at another spin, in VASP, in the small cell (73 atoms): 176 s on 16 vCPUs (AMD EPYC)."]}